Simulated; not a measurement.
{"formula": "Bi6AtO12", "space_group": "R-3", "property": "magnetic ground state among collinear orders", "method": {"name": "r²SCAN+rVV10", "program": "dft", "known_error": "On insulators without a U in our tests, it told rightly whether a magnet has a net moment or is an antiferromagnet in 124 of 135, missed measured ordered moments by 0.4 μB on average, and gave an order to 9 of 22 that really have none."}, "notes": ["The moments are spins alone, and a site's is that within a sphere whose radius is about 0.4 of its atom's shortest bond.", "A label such as O2 counts that element's sites, in the structure's order.", "The values with spin–orbit coupling rest on a further run, with no atom moved and the spins started along c. All the others leave it out.", "Nearly all the compounds of At from which the hull is built are copies of like elements' compounds, so a missing competing phase is likelier than usual.", "Spin–orbit coupling, left out unless a result names it, is strong in At. In our r²SCAN tests it raised four astatides' formation energies by 0.2 eV per At atom, lowered KAtF₄'s by as much, and narrowed the astatides' gaps by up to 0.9 eV."], "caution": "Some of these results are doubtful; see the notes after them.", "structure": {"cell": {"a": 10.498, "c": 9.5}, "sites": [["Bi", "18f", 0.0442, 0.2385, 0.6524], ["At", "3a", 0, 0, 0], ["O", "18f", 0.0372, 0.2002, 0.3895], ["O", "18f", 0.0407, 0.1829, 0.8787]], "relaxed_in": "r²SCAN+rVV10", "starting_structure": "a guess, made by putting other elements into another crystal's structure, with its cell estimated from like compounds, by learned potentials and a fit to DFT's volumes"}, "values": {"magnetic_order": "ferromagnetic", "kind_of_order_is_decided_in_this_method": false, "net_moment_μB_per_formula_unit": 1.0, "magnetisation_T": 0.039, "site_moments_μB": {"At": 0.07, "O2": 0.12}, "with_spin_orbit": {"net_spin_moment_μB_per_formula_unit": 0.98}, "without_it_on_the_same_k_points": {"net_spin_moment_μB_per_formula_unit": 1.0}, "list_of_orders": [{"order": "parallel spins", "energy_meV_per_magnetic_atom": 0}, {"order": "no moments", "energy_meV_per_magnetic_atom": 12.7}]}, "ground_state": {"method": "r²SCAN+rVV10", "program": "dft", "energy_above_hull_meV_per_atom": 42}, "notes_on_the_results": {"notes": ["By their coarse meshes of k-points, the list's energies can be several meV off.", "The magnetic order is undecided, since a rougher run with opposed spins, which are slight within the atomic spheres, ended near or below parallel spins and wasn't followed up. The values are for the lowest of the other states.", "No state is clearly lower than this one, of those found from four collinear starts. The list's distances and energies, per magnetic atom, are from rougher runs with fewer k-points, on the structure relaxed from parallel spins. With the two compared states relaxed and with the full k-points, the best other state lies 11.6 meV per magnetic atom higher. In the list, the state at +12.7 is a metal. One rougher run, whose opposed spins are slight within the atomic spheres, ended 0.1 meV per magnetic atom above parallel spins, and isn't counted among the other states. So parallel spins may lead by less or not at all. The atoms that count as magnetic here are all of the At and half of the O.", "In r²SCAN+rVV10, a gap as narrow as this crystal's is often half the real one, or less."]}}